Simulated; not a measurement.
{"formula": "Ba2Ni4Ga3Si", "space_group": "P-4m2", "property": "plasma frequency and Fermi velocity", "method": {"name": "r²SCAN", "program": "The DFT code and BoltzTraP2 26.3.1", "known_error": "In our tests on 28 metals, its plasma frequencies missed the measured ones by 13% in the median and were mostly too high, most of all in the magnets Fe and FeSn, at 1.7 and 2.6 times the measured."}, "notes": ["BoltzTraP2 interpolated the bands from 105 irreducible k-points. The sums over the Fermi surface are at 300 K, without spin–orbit coupling. The plasma frequency is Drude's, unscreened. All electrons are taken to have one mean free path λ, which isn't calculated. Correlations that make electrons heavier are left out."], "caution": "The crystal's structure or ground state is in some doubt; see the notes after the results.", "values": {"plasma_frequency_eV": 4.05, "rms_fermi_velocity_1e5_m_per_s": 4.51, "resistivity_times_mean_free_path_1e-16_ohm_m2": 14.2, "lowest_plasma_frequency_eV": 2.38, "highest_plasma_frequency_eV": 4.66, "resistivity_times_mean_free_path_along_best_axis_1e-16_ohm_m2": 10.8, "resistivity_times_mean_free_path_along_worst_axis_1e-16_ohm_m2": 36.7}, "structure": {"cell": {"a": 4.186, "c": 11.366}, "sites": [["Ba", "2g", 0, 0.5, 0.2525], ["Ni", "1a", 0, 0, 0], ["Ni", "1b", 0.5, 0.5, 0], ["Ni", "2g", 0, 0.5, 0.5925], ["Ga", "1c", 0.5, 0.5, 0.5], ["Ga", "2g", 0, 0.5, 0.905], ["Si", "1d", 0, 0, 0.5]], "relaxed_in": "r²SCAN", "starting_structure": "a guess, made by putting other elements into a known structure and scaling its cell"}, "ground_state": {"method": "r²SCAN", "program": "dft", "energy_above_hull_meV_per_atom": 156, "magnetic_order": "none"}, "notes_on_the_results": {"notes": ["The plasma frequency is 4.66 eV in the ab plane and 2.38 along c, with a root mean square of 4.05. On their own k-mesh, these sums have 0.61 states per eV and atom at the Fermi level.", "The resistivity times λ is 10.8 × 10⁻¹⁶ Ω m² in the ab plane and 36.7 along c, with a harmonic mean of 14.2.", "The remaining notes are on the crystal's structure and ground state.", "The crystal's relaxation moved far from the starting structure."]}, "run_times": {"this_property": ["r²SCAN single point with band energies (10 atoms, 256 k-points, bands at 50 k-points): 21 s on 4 vCPUs (AMD EPYC).", "r²SCAN single point with band energies, 2 runs (10 atoms, 256 k-points): 17 s (bands at 105 k-points) and 40 s (bands at 320 k-points) on 16 vCPUs (AMD EPYC).", "BoltzTraP2, band interpolation and Boltzmann transport, 2 runs (10 atoms, 10 bands): 4 s (50 irreducible k-points) and 5 s (105 irreducible k-points) on 4 vCPUs (Intel Xeon).", "Together these used 17 vCPU-minutes."]}}